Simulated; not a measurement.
{"series": "Guests on sites of Sc at the antiphase boundary on (1 1 1), with a shift of 1/2[1 -1 0] in L1₂ Al3Sc", "what_changes": "the guest", "about": "These values are gathered from the members' own records, and the series may have further members that aren't given here. A pair of members is compared in the methods that have both. The methods disagree on it if two put it in opposite orders, each by more than any stated margin, and it's otherwise too close to tell if one is within that margin. Signs are counted likewise. A percentage is null where the mean size is within the margin. Agreement between methods doesn't show that they're right.", "quantities": [{"quantity": "the segregation energy on the site nearest the fault's middle, in eV", "methods_and_checks": ["Each energy is against a site far from the fault, and is negative where the fault binds the guest. r²SCAN relaxed a member in our DFT code, with plane waves and PAW, and any other functional is a single point on that structure, scaled to its own volume but for HSE06 and TASK. These segregation energies haven't been checked against measurements."], "members": [{"member": "Ti on a site of Sc", "note": "The two farthest sites differ by 0.034 eV, or 13% of the largest energy near the fault, so the reference is that uncertain.", "r2SCAN": -0.256, "PBEsol": -0.243, "RPBE": -0.221}, {"member": "Cr on a site of Sc", "note": "The two farthest sites differ by 0.071 eV, or 14% of the largest energy near the fault, so the reference is that uncertain. In PBEsol the largest moments at the main sites are 2.44, 2.11 and 2.44 μB, unlike r²SCAN's, so its energies are of another magnetic state.", "r2SCAN": -0.494, "PBEsol": -0.536, "RPBE": -0.436}, {"member": "Mn on a site of Sc", "note": "The two farthest sites differ by 0.072 eV, or 14% of the largest energy near the fault, so the reference is that uncertain.", "r2SCAN": -0.527, "PBEsol": -0.534, "RPBE": -0.45}, {"member": "Fe on a site of Sc", "note": "The two farthest sites differ by 0.089 eV, or 14% of the largest energy near the fault, so the reference is that uncertain.", "r2SCAN": -0.629, "PBEsol": -0.662, "RPBE": -0.553, "r2SCAN in VASP": -0.63}, {"member": "Co on a site of Sc", "note": "The two farthest sites differ by 0.080 eV, or 12% of the largest energy near the fault, so the reference is that uncertain. The guest lies 0.69 Å off its site at the reference, and not every direction was tried at each site. In PBEsol the largest moments at the main sites are 0, 0 and 0 μB, unlike r²SCAN's, so its energies are of another magnetic state. In RPBE the largest moments at the main sites are 0, 0 and 0 μB, unlike r²SCAN's, so its energies are of another magnetic state.", "r2SCAN": -0.666, "PBEsol": -0.542, "RPBE": -0.447}, {"member": "Zr on a site of Sc", "r2SCAN": -0.067, "PBEsol": -0.071, "RPBE": -0.071, "r2SCAN in VASP": -0.066}, {"member": "Hf on a site of Sc", "r2SCAN": -0.152, "PBEsol": -0.152, "RPBE": -0.147}], "agreement": {"margin": 0.01, "all methods": {"on_each_member's_sign": {"agree": 7, "disagree": 0}, "on_each_pair's_order": {"agree": 17, "disagree": 1, "too_close_to_tell": 3}}, "PBEsol against r2SCAN": {"on_each_member's_sign": {"agree": 7, "disagree": 0}, "on_each_pair's_order": {"agree": 17, "disagree": 1, "too_close_to_tell": 3}, "mean_difference": 0.00729, "mean_absolute_difference_as_percent_of_the_mean_size": 8.0, "mean_absolute_difference_in_changes_between_members_as_percent_of_their_mean_size": 19.8}, "RPBE against r2SCAN": {"on_each_member's_sign": {"agree": 7, "disagree": 0}, "on_each_pair's_order": {"agree": 19, "disagree": 1, "too_close_to_tell": 1}, "mean_difference": 0.0666, "mean_absolute_difference_as_percent_of_the_mean_size": 17.0, "mean_absolute_difference_in_changes_between_members_as_percent_of_their_mean_size": 28.3}, "r2SCAN in VASP against r2SCAN": {"on_each_member's_sign": {"agree": 2, "disagree": 0}, "on_each_pair's_order": {"agree": 1, "disagree": 0}, "mean_difference": 0.0, "mean_absolute_difference_as_percent_of_the_mean_size": 0.3, "mean_absolute_difference_in_changes_between_members_as_percent_of_their_mean_size": 0.4}}}, {"quantity": "the segregation energy on the next site, 3.5 Å from the fault's middle, in eV", "methods_and_checks": ["Each energy is against a site far from the fault, and is negative where the fault binds the guest. r²SCAN relaxed a member in our DFT code, with plane waves and PAW, and any other functional is a single point on that structure, scaled to its own volume but for HSE06 and TASK. These segregation energies haven't been checked against measurements."], "members": [{"member": "Ti on a site of Sc", "note": "The two farthest sites differ by 0.034 eV, or 13% of the largest energy near the fault, so the reference is that uncertain.", "r2SCAN": 0.003, "PBEsol": -0.009, "RPBE": -0.002}, {"member": "Cr on a site of Sc", "note": "The two farthest sites differ by 0.071 eV, or 14% of the largest energy near the fault, so the reference is that uncertain. In PBEsol the largest moments at the main sites are 2.44, 2.11 and 2.44 μB, unlike r²SCAN's, so its energies are of another magnetic state.", "r2SCAN": -0.017, "PBEsol": -0.021, "RPBE": -0.014}, {"member": "Mn on a site of Sc", "note": "The two farthest sites differ by 0.072 eV, or 14% of the largest energy near the fault, so the reference is that uncertain.", "r2SCAN": -0.061, "PBEsol": -0.058, "RPBE": -0.055}, {"member": "Fe on a site of Sc", "note": "The two farthest sites differ by 0.089 eV, or 14% of the largest energy near the fault, so the reference is that uncertain.", "r2SCAN": -0.104, "PBEsol": -0.13, "RPBE": -0.117, "r2SCAN in VASP": -0.102}, {"member": "Co on a site of Sc", "note": "The two farthest sites differ by 0.080 eV, or 12% of the largest energy near the fault, so the reference is that uncertain. The guest lies 0.69 Å off its site at the reference, and not every direction was tried at each site. In PBEsol the largest moments at the main sites are 0, 0 and 0 μB, unlike r²SCAN's, so its energies are of another magnetic state. In RPBE the largest moments at the main sites are 0, 0 and 0 μB, unlike r²SCAN's, so its energies are of another magnetic state.", "r2SCAN": -0.043, "PBEsol": -0.065, "RPBE": -0.051}, {"member": "Zr on a site of Sc", "r2SCAN": -0.032, "PBEsol": -0.036, "RPBE": -0.031, "r2SCAN in VASP": -0.03}, {"member": "Hf on a site of Sc", "r2SCAN": -0.027, "PBEsol": -0.033, "RPBE": -0.03}], "agreement": {"margin": 0.01, "all methods": {"on_each_member's_sign": {"agree": 6, "disagree": 0, "too_close_to_tell": 1}, "on_each_pair's_order": {"agree": 18, "disagree": 0, "too_close_to_tell": 3}}, "PBEsol against r2SCAN": {"on_each_member's_sign": {"agree": 6, "disagree": 0, "too_close_to_tell": 1}, "on_each_pair's_order": {"agree": 18, "disagree": 0, "too_close_to_tell": 3}, "mean_difference": -0.0101, "mean_absolute_difference_as_percent_of_the_mean_size": 26.8, "mean_absolute_difference_in_changes_between_members_as_percent_of_their_mean_size": 30.8}, "RPBE against r2SCAN": {"on_each_member's_sign": {"agree": 6, "disagree": 0, "too_close_to_tell": 1}, "on_each_pair's_order": {"agree": 18, "disagree": 0, "too_close_to_tell": 3}, "mean_difference": -0.00271, "mean_absolute_difference_as_percent_of_the_mean_size": 13.6, "mean_absolute_difference_in_changes_between_members_as_percent_of_their_mean_size": 20.0}, "r2SCAN in VASP against r2SCAN": {"on_each_member's_sign": {"agree": 2, "disagree": 0}, "on_each_pair's_order": {"agree": 1, "disagree": 0}, "mean_difference": 0.002, "mean_absolute_difference_as_percent_of_the_mean_size": 2.9, "mean_absolute_difference_in_changes_between_members_as_percent_of_their_mean_size": 0.0}}}]}